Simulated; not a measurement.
{"material": "R-3m NaTlO₂(10-14) on F-43m BP(110)", "family": "junctions of semiconductors and insulators", "design": {"substrate": "BP", "film": "NaTlO2", "fit": 1}, "method": "One abrupt interface between two stoichiometric slabs in vacuum, at 0 K, with the film strained to the substrate. Indices are on the axes of each space group's standard setting. Each crystal was relaxed beforehand in r²SCAN+rVV10 in VASP. The learned potential PET-MAD ranked its faces and endings, and with D3 chose the arrangement, and but for magnetic metals and some other magnets set the film's thinning and inner displacements and each slab's far face, which DFT holds as they are. r²SCAN+rVV10 in our DFT code (PAW, 480 eV, dipole correction) relaxed up to 6 Å on each side of the interface, and the same atoms of each slab alone, for up to three pairs of endings. The values are those of the pair with the highest work of separation less the cost of its two cuts, which is the potential's less what the bare slabs gain in DFT. Band edges are those of the unstrained bulk crystals in HSE06, plus any spin–orbit shift from r²SCAN in VASP, lined up by the atoms' potentials in each slab's middle, and followed to the interface along any field there.", "check_against_measurements": {"summary": "The valence offsets were compared with published measurements on 103 pairs, whatever face was measured, and the conduction offsets on 40, many of them derived from measured gaps. They were 0.91 and 0.93 eV off (root mean square). Half of the valence offsets were within 0.38 eV, but 19 missed by over 1 eV, and the worst by 3.9 eV. Sorted afterwards, those with a face that is said to be made neutral by a partly filled plane, or with a warning of a field, did no better than predicting no change, and those with a gap of over 6 eV were about 1.2 eV off. The work and the dipole are unchecked. About a fifth of the library was added after this comparison: most of its magnets, ordered alloys and semimetals, every crystal of over 24 atoms, and those with Pr, Nd or a noble gas.", "properties": {"valence offset": {"bar": "missed, with a mean error in a change of 0.92 eV, against a bar of 0.35 and 1.76 for predicting no change", "least_change_taken_as_resolved": "0.95 eV"}, "conduction offset": {"bar": "missed, with a mean error in a change of 0.70 eV, against a bar of 0.35 and 1.42 for predicting no change", "least_change_taken_as_resolved": "0.95 eV"}}}, "known_limit": "Our DFT code often warns that a k-mesh, which is shifted off Γ, lacks the crystal's symmetry. For 107 bulk crystals with that warning, the HSE06 gaps were within 0.1 eV of VASP's. Its effect on the slabs is untested.", "warnings": ["Nothing tests how far the two crystals would react in time, or whether this interface could be grown. Other faces, endings or oxygen contents can give very different values."], "caution": "Some of these results are doubtful; see the notes after them.", "substrate": {"formula": "BP", "space_group": "F-43m", "lattice_lengths_A": [4.527, 4.527, 4.527], "face": "(110)", "cells_in_the_ending": 1, "outer_planes_before_relaxing": "BP, BP at 1.6 Å", "on_the_relaxed_bare_face": "each element's outermost atom lies at a depth of 0.0 Å for P and 0.5 Å for B", "hse06_gap_eV": 1.95, "r2scan_rvv10_gap_without_spin_orbit_coupling_eV": 1.38, "spin_orbit_coupling_included": false, "bare_ionisation_energy_eV": 6.09, "bare_electron_affinity_eV": 4.14}, "film": {"formula": "NaTlO2", "space_group": "R-3m", "lattice_lengths_A": [3.357, 3.357, 16.242], "face": "(10-14)", "cells_in_the_ending": 1, "outer_planes_before_relaxing": "NaTlO₂, NaTlO₂ at 2.4 Å", "on_the_relaxed_bare_face": "each element's outermost atom lies at a depth of 0.0 Å for O, 0.0 Å for Na and 0.1 Å for Tl", "note": "The lattice lengths are the unstrained crystal's, and the bare levels the strained film's.", "hse06_gap_eV": 1.83, "r2scan_rvv10_gap_without_spin_orbit_coupling_eV": 1.05, "spin_orbit_coupling_included": true, "bare_ionisation_energy_eV": 6.02, "bare_electron_affinity_eV": 4.19}, "fit": "2 cells of NaTlO₂(10-14) on 3 of BP(110), with [1-210] along [1-10], in 43.5 Å² and 164 atoms; the film is strained by +2.0% and −4.6% in the plane and +1.7% along its normal", "values": {"valence_offset_eV": -1.07, "conduction_offset_eV": -1.19, "work_of_separation_J_per_m2": 1.35, "shortest_distance_across_A": 1.54, "interface_dipole_eV": -1.13, "alignment": "staggered (type II), with the lower conduction edge in NaTlO₂ and the higher valence edge in BP"}, "standard_errors": {}, "definitions": {"valence_offset_eV": "The film's valence edge less the substrate's.", "conduction_offset_eV": "The film's conduction edge less the substrate's.", "work_of_separation_J_per_m2": "The energy to part the interface into two relaxed slabs, with the film still strained.", "shortest_distance_across_A": "The shortest distance between an atom of the substrate and one of the film.", "interface_dipole_eV": "How far joining raises the film's levels against the substrate's, from where a common vacuum level puts them."}, "search": ["the learned potential PET-MAD, with D3's dispersion, relaxed 32 placings, and has a work of separation of 1.36 J/m² for this one", "BP ends, before relaxing and in one cell of its face, in BP, BP at 1.6 Å", "NaTlO₂ ends, before relaxing and in one cell of its face, in NaTlO₂, NaTlO₂ at 2.4 Å"], "other_endings": [], "bonding": "shortest distance across 1.54 Å (O–P, the film's atom first); contacts within 1.17 times their covalent radii and 0.7 Å of both atoms' shortest: O–P 2.3 per nm² at 1.54 Å, Tl–B 2.3 per nm² at 2.40 Å", "structure": {"cell_A": [[3.201, 0.0, 0.0], [0.0, 13.581, 0.0], [0.0, 0.0, 60.48]], "symbols": "B P B P B P B P B P B P B P B P B P B P B P B P B P B P B P B P B P B P B P B P B P B P B P B P B P B P B P B P B P B P B P B P B P B P B P B P B P B P B P B P B P B P O Na Tl O O Na Tl O O Na Tl O O Na Tl O O Na Tl O O Na Tl O O Na Tl O O Na Tl O O Na Tl O O Na Tl O O Na Tl O O Na Tl O O Na Tl O O Na Tl O O Na Tl O O Na Tl O O Na Tl O O Na Tl O O Na Tl O O Na Tl O", "substrate_atoms": 84, "positions_from_the_learned_potential_A": [[1.6, 2.03, 8.05], [0.0, 1.09, 7.58], [0.0, 0.0, 9.3], [1.6, 3.43, 9.32], [1.6, 2.26, 10.94], [0.0, 1.13, 10.92], [0.0, 0.0, 12.53], [1.6, 3.4, 12.53], [1.6, 2.26, 14.13], [0.0, 1.13, 14.13], [0.0, 0.0, 15.73], [1.6, 3.4, 15.73], [1.6, 2.26, 17.33], [0.0, 1.13, 17.33], [0.0, 0.0, 18.93], [1.6, 3.4, 18.93], [1.6, 2.26, 20.53], [0.0, 1.13, 20.53], [0.0, 0.0, 22.13], [1.6, 3.4, 22.13], [1.6, 2.26, 23.72], [3.2, 1.12, 23.73], [3.2, 13.56, 25.32], [1.6, 3.41, 25.3], [1.6, 2.29, 26.89], [0.0, 1.19, 26.9], [0.0, 13.4, 28.17], [1.61, 3.37, 28.58], [1.6, 6.56, 8.05], [0.0, 5.61, 7.58], [0.0, 4.53, 9.3], [1.6, 7.95, 9.32], [1.6, 6.79, 10.94], [0.0, 5.66, 10.92], [0.0, 4.53, 12.53], [1.6, 7.92, 12.53], [1.6, 6.79, 14.13], [0.0, 5.66, 14.13], [0.0, 4.53, 15.73], [1.6, 7.92, 15.73], [1.6, 6.79, 17.33], [0.0, 5.66, 17.33], [0.0, 4.53, 18.93], [1.6, 7.92, 18.93], [1.6, 6.79, 20.53], [0.0, 5.66, 20.53], [0.0, 4.53, 22.13], [1.6, 7.92, 22.13], [1.6, 6.8, 23.73], [3.2, 5.68, 23.72], [3.2, 4.54, 25.3], [1.59, 7.93, 25.35], [1.59, 6.8, 26.94], [3.19, 5.7, 26.91], [0.0, 4.3, 28.17], [1.57, 7.87, 28.61], [1.6, 11.08, 8.05], [0.0, 10.14, 7.58], [0.0, 9.06, 9.3], [1.6, 12.48, 9.32], [1.6, 11.32, 10.94], [0.0, 10.18, 10.92], [0.0, 9.05, 12.53], [1.6, 12.45, 12.53], [1.6, 11.32, 14.13], [0.0, 10.19, 14.13], [0.0, 9.05, 15.73], [1.6, 12.45, 15.73], [1.6, 11.32, 17.33], [0.0, 10.19, 17.33], [0.0, 9.05, 18.93], [1.6, 12.45, 18.93], [1.6, 11.32, 20.53], [0.0, 10.19, 20.53], [0.0, 9.05, 22.13], [1.6, 12.45, 22.13], [1.6, 11.31, 23.73], [3.2, 10.18, 23.74], [3.2, 9.06, 25.36], [1.6, 12.42, 25.34], [1.59, 11.28, 26.96], [3.19, 10.15, 27.02], [3.17, 8.96, 28.57], [1.6, 12.48, 28.57], [3.09, 12.94, 52.9], [1.48, 1.16, 52.87], [1.48, 4.65, 52.8], [3.08, 3.05, 52.8], [1.48, 4.47, 50.46], [3.08, 13.05, 50.42], [3.08, 2.87, 50.44], [1.48, 1.27, 50.4], [3.08, 2.74, 48.09], [1.48, 4.54, 48.04], [1.48, 1.14, 48.04], [3.08, 13.13, 47.99], [1.48, 1.01, 45.69], [3.08, 2.81, 45.64], [3.08, 13.0, 45.63], [1.48, 4.61, 45.58], [3.08, 12.87, 43.28], [1.48, 1.09, 43.23], [1.48, 4.48, 43.23], [3.08, 2.89, 43.18], [1.48, 4.35, 40.88], [3.08, 12.94, 40.83], [3.08, 2.75, 40.83], [1.48, 1.16, 40.78], [3.08, 2.62, 38.48], [1.48, 4.42, 38.42], [1.48, 1.03, 38.42], [3.08, 13.02, 38.37], [1.48, 0.9, 36.07], [3.08, 2.7, 36.02], [3.08, 12.88, 36.02], [1.48, 4.5, 35.97], [3.09, 6.03, 33.64], [1.47, 1.0, 33.71], [1.48, 4.39, 33.65], [3.08, 2.79, 33.66], [1.49, 4.17, 31.38], [3.13, 5.83, 31.0], [3.07, 2.57, 31.32], [1.45, 1.1, 31.32], [3.09, 6.15, 52.9], [1.48, 7.95, 52.87], [1.48, 11.44, 52.8], [3.08, 9.84, 52.8], [1.48, 11.26, 50.46], [3.08, 6.26, 50.42], [3.08, 9.66, 50.44], [1.48, 8.06, 50.4], [3.08, 9.53, 48.09], [1.48, 11.33, 48.04], [1.48, 7.93, 48.04], [3.08, 6.34, 47.99], [1.48, 7.8, 45.69], [3.08, 9.6, 45.64], [3.08, 6.21, 45.63], [1.48, 11.4, 45.58], [3.08, 6.08, 43.28], [1.48, 7.88, 43.23], [1.48, 11.27, 43.23], [3.08, 9.68, 43.18], [1.48, 11.14, 40.88], [3.08, 6.15, 40.83], [3.08, 9.54, 40.83], [1.48, 7.95, 40.78], [3.08, 9.41, 38.48], [1.48, 11.22, 38.42], [1.48, 7.82, 38.42], [3.08, 6.22, 38.37], [1.48, 7.69, 36.07], [3.08, 9.49, 36.02], [3.08, 6.09, 36.02], [1.48, 11.29, 35.97], [3.08, 12.73, 33.73], [1.49, 7.8, 33.6], [1.48, 11.13, 33.6], [3.09, 9.53, 33.15], [1.5, 11.34, 31.37], [3.07, 13.05, 31.35], [3.11, 9.95, 30.75], [1.55, 6.96, 29.85]], "relaxed_positions_A": [[1.6, 2.03, 8.05], [0.0, 1.09, 7.58], [0.0, 0.0, 9.3], [1.6, 3.43, 9.32], [1.6, 2.26, 10.94], [0.0, 1.13, 10.92], [0.0, 0.0, 12.53], [1.6, 3.4, 12.53], [1.6, 2.26, 14.13], [0.0, 1.13, 14.13], [0.0, 0.0, 15.73], [1.6, 3.4, 15.73], [1.6, 2.26, 17.33], [0.0, 1.13, 17.33], [0.0, 0.0, 18.93], [1.6, 3.4, 18.93], [1.6, 2.26, 20.53], [0.0, 1.13, 20.53], [0.0, 0.0, 22.13], [1.6, 3.4, 22.13], [1.6, 2.26, 23.73], [3.2, 1.12, 23.74], [3.2, 13.55, 25.33], [1.6, 3.42, 25.31], [1.6, 2.28, 26.88], [0.0, 1.2, 26.9], [0.0, 13.39, 28.14], [1.61, 3.36, 28.58], [1.6, 6.56, 8.05], [0.0, 5.61, 7.58], [0.0, 4.53, 9.3], [1.6, 7.95, 9.32], [1.6, 6.79, 10.94], [0.0, 5.66, 10.92], [0.0, 4.53, 12.53], [1.6, 7.92, 12.53], [1.6, 6.79, 14.13], [0.0, 5.66, 14.13], [0.0, 4.53, 15.73], [1.6, 7.92, 15.73], [1.6, 6.79, 17.33], [0.0, 5.66, 17.33], [0.0, 4.53, 18.93], [1.6, 7.92, 18.93], [1.6, 6.79, 20.53], [0.0, 5.66, 20.53], [0.0, 4.53, 22.13], [1.6, 7.92, 22.13], [1.6, 6.81, 23.74], [3.2, 5.68, 23.72], [3.2, 4.54, 25.31], [1.6, 7.94, 25.35], [1.59, 6.82, 26.95], [3.2, 5.72, 26.92], [0.01, 4.31, 28.15], [1.57, 7.85, 28.63], [1.6, 11.08, 8.05], [0.0, 10.14, 7.58], [0.0, 9.06, 9.3], [1.6, 12.48, 9.32], [1.6, 11.32, 10.94], [0.0, 10.18, 10.92], [0.0, 9.05, 12.53], [1.6, 12.45, 12.53], [1.6, 11.32, 14.13], [0.0, 10.19, 14.13], [0.0, 9.05, 15.73], [1.6, 12.45, 15.73], [1.6, 11.32, 17.33], [0.0, 10.19, 17.33], [0.0, 9.05, 18.93], [1.6, 12.45, 18.93], [1.6, 11.32, 20.53], [0.0, 10.19, 20.53], [0.0, 9.05, 22.13], [1.6, 12.45, 22.13], [1.6, 11.31, 23.73], [3.2, 10.18, 23.75], [3.2, 9.06, 25.36], [1.6, 12.41, 25.36], [1.59, 11.26, 26.97], [3.19, 10.14, 27.03], [3.17, 8.93, 28.6], [1.6, 12.46, 28.57], [3.1, 12.91, 52.93], [1.5, 1.13, 52.91], [1.5, 4.62, 52.84], [3.1, 3.02, 52.84], [1.5, 4.44, 50.49], [3.1, 13.02, 50.46], [3.1, 2.84, 50.48], [1.5, 1.24, 50.44], [3.1, 2.71, 48.13], [1.5, 4.51, 48.08], [1.5, 1.11, 48.08], [3.1, 13.1, 48.03], [1.5, 0.98, 45.73], [3.1, 2.78, 45.67], [3.1, 12.97, 45.67], [1.5, 4.58, 45.62], [3.1, 12.84, 43.32], [1.5, 1.06, 43.27], [1.5, 4.45, 43.27], [3.1, 2.86, 43.22], [1.5, 4.32, 40.92], [3.1, 12.91, 40.87], [3.1, 2.73, 40.86], [1.5, 1.13, 40.81], [3.1, 2.59, 38.51], [1.5, 4.4, 38.46], [1.5, 1.0, 38.46], [3.1, 12.99, 38.41], [1.5, 0.87, 36.11], [3.1, 2.67, 36.06], [3.1, 12.85, 36.05], [1.5, 4.47, 36.0], [3.1, 6.0, 33.69], [1.49, 0.97, 33.74], [1.49, 4.36, 33.68], [3.09, 2.77, 33.69], [1.5, 4.16, 31.41], [3.14, 5.84, 31.06], [3.08, 2.55, 31.35], [1.47, 1.08, 31.34], [3.1, 6.12, 52.93], [1.5, 7.92, 52.91], [1.5, 11.41, 52.84], [3.1, 9.81, 52.84], [1.5, 11.23, 50.49], [3.1, 6.23, 50.46], [3.1, 9.63, 50.48], [1.5, 8.03, 50.44], [3.1, 9.5, 48.13], [1.5, 11.3, 48.08], [1.5, 7.9, 48.08], [3.1, 6.31, 48.03], [1.5, 7.77, 45.73], [3.1, 9.57, 45.67], [3.1, 6.18, 45.67], [1.5, 11.37, 45.62], [3.1, 6.05, 43.32], [1.5, 7.85, 43.27], [1.5, 11.24, 43.27], [3.1, 9.65, 43.22], [1.5, 11.11, 40.92], [3.1, 6.12, 40.87], [3.1, 9.52, 40.86], [1.5, 7.92, 40.81], [3.1, 9.39, 38.51], [1.5, 11.19, 38.46], [1.5, 7.79, 38.46], [3.1, 6.2, 38.41], [1.5, 7.66, 36.11], [3.1, 9.46, 36.06], [3.1, 6.06, 36.05], [1.5, 11.26, 36.0], [3.1, 12.71, 33.78], [1.5, 7.78, 33.64], [1.5, 11.1, 33.63], [3.1, 9.49, 33.2], [1.51, 11.3, 31.42], [3.09, 13.01, 31.38], [3.12, 9.88, 30.8], [1.56, 6.89, 29.84]], "largest_force_eV_per_A": 0.017}, "notes_on_the_results": {"warnings": ["The joined cell has rearranged, moving an atom of O in NaTlO₂ by 1.6 Å, and another search could end elsewhere.", "The crystals have begun to react or mix, and the values include that. These atoms have lost at least half of their shortest bonds to their own crystal, and are bonded to the other: 1 O of NaTlO₂ (from Tl to P)."]}, "run_times": ["structure search with the learned potential PET-MAD and D3 (164 atoms): 313 s on 16 vCPUs (AMD EPYC).", "r²SCAN+rVV10 potentials and edges of a bulk crystal in our DFT code, 2 runs (2 to 4 atoms): 6 to 12 s each on 16 vCPUs (AMD EPYC, Intel Xeon).", "HSE06 band edges of a bulk crystal in our DFT code, 2 runs (2 to 4 atoms): 7 s each on 16 vCPUs (AMD EPYC, Intel Xeon).", "r²SCAN+rVV10 relaxation of a slab in our DFT code, 3 runs (80 to 164 atoms): 51 to 607 s each on 16 vCPUs (Intel Xeon).", "r²SCAN+rVV10 single point of a slab in our DFT code, 3 runs (80 to 164 atoms): 35 to 252 s each on 16 vCPUs (Intel Xeon)."]}